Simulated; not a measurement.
{"formula": "Ra2Cu2PuS5", "space_group": "C2/m", "property": "Bader charges", "method": {"name": "r²SCAN+rVV10, with Bader's analysis of the density", "program": "our DFT code", "known_error": "In our tests on over 100 crystals, our DFT code's and VASP's mean charges of an element differed by 0.01 e in the median, and by about 0.3 e at most, in perchlorates, where our DFT code's match a calculation with all the electrons."}, "notes": ["Sites are numbered by element in the order of the structure's list, and are given only where an element's atoms differ by 0.05 e or more.", "A Bader charge is not an oxidation state: in a salt it's usually smaller, and in an alloy it also counts how the atoms share the space.", "Our own script averages the atoms' charges, and gives any maximum of the density on a bond between two like atoms of a non-metal or metalloid to those atoms.", "The values leave out spin–orbit coupling.", "The remaining notes are on the crystal's structure and ground state.", "Nearly all the compounds of Ra from which the hull is built are copies of like elements' compounds, so a missing competing phase is likelier than usual.", "A partly filled 5f shell has several states in r²SCAN, and a calculation can end in one that is up to 0.1 eV per atom above the lowest, with another gap and another ranking of the magnetic orders.", "r²SCAN puts the filled 5f levels of plutonium too high and the empty ones too low, so the real gap may be much wider than r²SCAN's.", "r²SCAN+rVV10 can choose the wrong magnetic order, or give one to a crystal that really has none."], "caution": "The crystal's structure or ground state is in some doubt; see the notes after the results.", "structure": {"cell": {"a": 13.958, "b": 4.07, "c": 9.326, "beta": 115.66}, "sites": [["Ra", "4i", 0.1797, 0, 0.7006], ["Cu", "4i", 0.4514, 0, 0.7068], ["Pu", "2a", 0, 0, 0], ["S", "2d", 0, 0.5, 0.5], ["S", "4i", 0.1389, 0, 0.3073], ["S", "4i", 0.39, 0, 0.064]], "relaxed_in": "r²SCAN+rVV10", "starting_structure": "a guess, made by putting other elements into another crystal's structure, with its cell estimated from like compounds, by learned potentials and a fit to DFT's volumes"}, "values": {"mean_charges_e": {"Ra": 1.51, "Cu": 0.48, "Pu": 1.87, "S": -1.17}, "charges_of_unlike_sites_e": {"S1": -1.24, "S2": -1.13, "S3": -1.18}, "mean_basin_volumes_Å3": {"Ra": 29.0, "Cu": 13.4, "Pu": 18.8, "S": 27.0}}, "ground_state": {"method": "r²SCAN+rVV10", "program": "our DFT code", "energy_above_hull_meV_per_atom": 0, "magnetic_order": "ferromagnetic"}, "notes_on_the_results": {"notes": ["The remaining notes are on the crystal's structure and ground state.", "The ground state's moments on plutonium are the spins alone, without the orbital moments that spin–orbit coupling brings. The real moments on plutonium, and their order, may be quite different, or they may vanish."]}, "run_times": {"this_property": ["Our DFT code, r²SCAN+rVV10 single point with Bader charges (10 atoms, 432 k-points, spin-polarised): 3.2 min on 16 vCPUs (Intel Xeon)."]}}